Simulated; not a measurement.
{"material": "Pn-3m SiC₂N₄(110) on Pnma Sb₂S₃(100)", "family": "junctions of semiconductors and insulators", "design": {"substrate": "Sb2S3", "film": "SiC2N4", "fit": 1}, "method": "One abrupt interface between two stoichiometric slabs in vacuum, at 0 K, with the film strained to the substrate. Indices are on the axes of each space group's standard setting. Each crystal was relaxed beforehand in r²SCAN+rVV10 in VASP. The learned potential PET-MAD ranked its faces and endings, and with D3 chose the arrangement, and but for magnetic metals and some other magnets set the film's thinning and inner displacements and each slab's far face, which DFT holds as they are. r²SCAN+rVV10 in our DFT code (PAW, 480 eV, dipole correction) relaxed up to 6 Å on each side of the interface, and the same atoms of each slab alone, for up to three pairs of endings. The values are those of the pair with the highest work of separation less the cost of its two cuts, which is the potential's less what the bare slabs gain in DFT. Band edges are those of the unstrained bulk crystals in HSE06, plus any spin–orbit shift from r²SCAN in VASP, lined up by the atoms' potentials in each slab's middle, and followed to the interface along any field there.", "check_against_measurements": {"summary": "The valence offsets were compared with published measurements on 103 pairs, whatever face was measured, and the conduction offsets on 40, many of them derived from measured gaps. They were 0.91 and 0.93 eV off (root mean square). Half of the valence offsets were within 0.38 eV, but 19 missed by over 1 eV, and the worst by 3.9 eV. Sorted afterwards, those with a face that is said to be made neutral by a partly filled plane, or with a warning of a field, did no better than predicting no change, and those with a gap of over 6 eV were about 1.2 eV off. The work and the dipole are unchecked. About a fifth of the library was added after this comparison: most of its magnets, ordered alloys and semimetals, every crystal of over 24 atoms, and those with Pr, Nd or a noble gas.", "properties": {"valence offset": {"bar": "missed, with a mean error in a change of 0.92 eV, against a bar of 0.35 and 1.76 for predicting no change", "least_change_taken_as_resolved": "0.95 eV"}, "conduction offset": {"bar": "missed, with a mean error in a change of 0.70 eV, against a bar of 0.35 and 1.42 for predicting no change", "least_change_taken_as_resolved": "0.95 eV"}}}, "warnings": ["Nothing tests how far the two crystals would react in time, or whether this interface could be grown. Other faces, endings or oxygen contents can give very different values."], "caution": "Some of these results are doubtful; see the notes after them.", "substrate": {"formula": "Sb2S3", "space_group": "Pnma", "lattice_lengths_A": [11.443, 3.839, 11.22], "face": "(100)", "cells_in_the_ending": 1, "outer_planes_before_relaxing": "S, SbS at 0.8 Å, SbS at 1.9 Å, SbS at 2.8 Å", "on_the_relaxed_bare_face": "each element's outermost atom lies at a depth of 0.0 Å for S and 0.7 Å for Sb", "hse06_gap_eV": 1.78, "r2scan_rvv10_gap_without_spin_orbit_coupling_eV": 1.47, "spin_orbit_coupling_included": true, "bare_ionisation_energy_eV": 5.78, "bare_electron_affinity_eV": 4.0}, "film": {"formula": "SiC2N4", "space_group": "Pn-3m", "lattice_lengths_A": [6.639, 6.639, 6.639], "face": "(110)", "cells_in_the_ending": 1, "outer_planes_before_relaxing": "N, C at 1.0 Å, N at 2.0 Å (the cut goes through a plane of N₂, and leaves it partly filled, with N)", "on_the_relaxed_bare_face": "each element's outermost atom lies at a depth of 0.0 Å for N, 0.0 Å for C and 0.6 Å for Si", "note": "The lattice lengths are the unstrained crystal's, and the bare levels the strained film's.", "hse06_gap_eV": 5.56, "r2scan_rvv10_gap_without_spin_orbit_coupling_eV": 4.79, "spin_orbit_coupling_included": false, "bare_ionisation_energy_eV": 7.72, "bare_electron_affinity_eV": 2.15}, "fit": "2 cells of SiC₂N₄(110) on 3 of Sb₂S₃(100), with [1-1-1] along [010], in 129.2 Å² and 232 atoms; the film is strained by +3.5% and +0.1% in the plane and −2.4% along its normal", "values": {"valence_offset_eV": -1.91, "conduction_offset_eV": 1.87, "work_of_separation_J_per_m2": 0.35, "shortest_distance_across_A": 2.1, "interface_dipole_eV": 0.02, "alignment": "straddling (type I), with the lower conduction edge in Sb₂S₃ and the higher valence edge in Sb₂S₃"}, "standard_errors": {}, "definitions": {"valence_offset_eV": "The film's valence edge less the substrate's.", "conduction_offset_eV": "The film's conduction edge less the substrate's.", "work_of_separation_J_per_m2": "The energy to part the interface into two relaxed slabs, with the film still strained.", "shortest_distance_across_A": "The shortest distance between an atom of the substrate and one of the film.", "interface_dipole_eV": "How far joining raises the film's levels against the substrate's, from where a common vacuum level puts them."}, "search": ["the learned potential PET-MAD, with D3's dispersion, relaxed 32 placings, and has a work of separation of 0.50 J/m² for this one", "Sb₂S₃ ends, before relaxing and in one cell of its face, in S, SbS at 0.8 Å, SbS at 1.9 Å, SbS at 2.8 Å", "SiC₂N₄ ends, before relaxing and in one cell of its face, in N, C at 1.0 Å, N at 2.0 Å (the cut goes through a plane of N₂, and leaves it partly filled, with N)"], "other_endings": [], "bonding": "shortest distance across 2.10 Å (Si–S, the film's atom first); contacts within 1.17 times their covalent radii and 0.7 Å of both atoms' shortest: Si–S 0.8 per nm² at 2.10 Å, N–Sb 0.8 per nm² at 2.16 Å", "structure": {"cell_A": [[-11.517, 0.0, 0.0], [-3.839, -11.22, 0.0], [0.0, 0.0, 53.76]], "symbols": "S Sb S S Sb Sb S S Sb S S Sb S S Sb Sb S S Sb S S Sb S S Sb Sb S S Sb S S Sb S S Sb Sb S S Sb S S Sb S S Sb Sb S S Sb S S Sb S S Sb Sb S S Sb S S Sb S S Sb Sb S S Sb S S Sb S S Sb Sb S S Sb S S Sb S S Sb Sb S S Sb S S Sb S S Sb Sb S S Sb S S Sb S S Sb Sb S S Sb S S Sb S S Sb Sb S S Sb S N C N Si Si C C N N N N N N C C N N Si Si C C N N N N N N C C N N Si Si C C N N N N N N C C N N Si Si C C N N N N N C N N C N Si Si C C N N N N N N C C N N Si Si C C N N N N N N C C N N Si Si C C N N N N N N C C N N Si Si C C N N N N N C N", "substrate_atoms": 120, "positions_from_the_learned_potential_A": [[-10.57, -9.14, 7.08], [-8.65, -10.79, 7.77], [-8.65, -6.27, 7.82], [-10.56, -1.45, 8.89], [-10.56, -7.39, 9.01], [-8.64, -3.62, 9.75], [-8.64, -9.91, 10.04], [-10.56, -4.97, 10.79], [-10.57, -0.42, 11.13], [-8.64, -2.2, 11.81], [-10.56, -7.75, 12.81], [-8.64, -6.0, 13.46], [-8.64, -10.54, 13.73], [-10.56, -4.24, 14.58], [-10.56, -9.27, 14.83], [-8.64, -1.95, 15.48], [-8.64, -6.98, 15.73], [-10.56, -0.68, 16.57], [-10.56, -5.22, 16.85], [-8.64, -3.47, 17.5], [-10.56, -9.08, 18.53], [-8.64, -10.83, 19.18], [-8.64, -6.29, 19.45], [-10.56, -1.37, 20.3], [-10.56, -7.56, 20.55], [-8.64, -3.66, 21.2], [-8.64, -9.85, 21.45], [-10.56, -4.93, 22.3], [-10.56, -0.39, 22.57], [-8.64, -2.14, 23.22], [-10.56, -7.88, 24.26], [-8.71, -5.94, 24.91], [-8.68, -10.69, 25.16], [-10.69, -4.35, 26.13], [-10.53, -9.32, 26.3], [-8.62, -2.21, 26.93], [-8.68, -7.01, 27.16], [-10.8, -0.78, 27.99], [-10.55, -5.32, 28.35], [-8.83, -3.58, 29.01], [-6.73, -9.14, 7.08], [-4.81, -10.79, 7.77], [-4.81, -6.27, 7.82], [-6.72, -1.45, 8.89], [-6.73, -7.39, 9.01], [-4.8, -3.62, 9.75], [-4.8, -9.91, 10.04], [-6.72, -4.97, 10.79], [-6.73, -0.42, 11.13], [-4.8, -2.2, 11.81], [-6.72, -7.75, 12.81], [-4.8, -6.0, 13.46], [-4.8, -10.54, 13.73], [-6.72, -4.24, 14.58], [-6.72, -9.27, 14.83], [-4.8, -1.95, 15.48], [-4.8, -6.98, 15.73], [-6.72, -0.68, 16.57], [-6.72, -5.22, 16.85], [-4.8, -3.47, 17.5], [-6.72, -9.08, 18.53], [-4.8, -10.83, 19.18], [-4.8, -6.29, 19.45], [-6.72, -1.37, 20.3], [-6.72, -7.56, 20.55], [-4.8, -3.66, 21.2], [-4.8, -9.85, 21.45], [-6.72, -4.93, 22.3], [-6.72, -0.39, 22.57], [-4.8, -2.14, 23.22], [-6.77, -7.81, 24.27], [-4.76, -6.17, 24.9], [-5.0, -10.67, 25.2], [-6.89, -4.1, 25.85], [-6.84, -9.38, 26.26], [-4.8, -2.05, 27.03], [-4.92, -7.07, 27.21], [-6.72, -0.97, 28.12], [-6.77, -5.43, 28.13], [-4.75, -3.68, 29.0], [-14.4, -9.14, 7.08], [-12.48, -10.79, 7.77], [-12.48, -6.27, 7.82], [-2.88, -1.45, 8.89], [-2.89, -7.39, 9.01], [-12.48, -3.62, 9.75], [-12.48, -9.91, 10.04], [-2.88, -4.97, 10.79], [-2.89, -0.42, 11.13], [-0.97, -2.2, 11.81], [-2.88, -7.75, 12.81], [-12.48, -6.0, 13.46], [-12.48, -10.54, 13.73], [-2.88, -4.24, 14.58], [-14.4, -9.27, 14.83], [-0.96, -1.95, 15.48], [-12.48, -6.98, 15.73], [-2.88, -0.68, 16.57], [-2.88, -5.22, 16.85], [-12.48, -3.47, 17.5], [-14.4, -9.08, 18.53], [-12.48, -10.83, 19.18], [-12.48, -6.29, 19.45], [-2.88, -1.37, 20.3], [-2.88, -7.56, 20.55], [-12.48, -3.66, 21.2], [-12.48, -9.85, 21.45], [-2.88, -4.93, 22.3], [-2.88, -0.39, 22.57], [-0.96, -2.14, 23.22], [-3.03, -7.92, 24.31], [-12.64, -6.27, 24.86], [-12.47, -10.58, 25.35], [-2.85, -4.48, 26.13], [-14.06, -9.56, 26.96], [-1.2, -1.5, 26.66], [-12.49, -7.27, 27.09], [-3.0, -0.66, 28.18], [-3.0, -5.37, 28.38], [-12.61, -3.65, 29.26], [-9.1, -9.22, 46.68], [-9.9, -8.71, 45.97], [-10.77, -8.21, 45.2], [-11.49, -7.17, 44.22], [-5.39, -7.91, 43.84], [-6.68, -1.47, 44.19], [-6.33, -10.26, 44.45], [-7.89, -1.36, 43.91], [-5.53, -1.46, 44.4], [-5.44, -9.39, 44.54], [-7.11, -11.14, 44.36], [-6.72, -7.3, 43.07], [-11.28, -7.54, 42.56], [-6.81, -6.28, 42.36], [-10.63, -8.46, 42.11], [-6.99, -5.33, 41.69], [-9.97, -9.37, 41.68], [-7.51, -4.49, 40.33], [-9.44, -10.22, 40.33], [-6.56, -10.16, 40.33], [-6.55, -1.75, 40.34], [-7.76, -10.11, 40.33], [-5.35, -10.2, 40.33], [-6.19, -0.6, 40.34], [-6.92, -2.9, 40.33], [-9.97, -9.4, 38.96], [-6.97, -5.33, 38.98], [-10.4, -8.77, 38.04], [-6.55, -5.95, 38.03], [-10.82, -8.14, 37.1], [-6.13, -6.56, 37.09], [-11.35, -7.3, 35.75], [-5.6, -7.42, 35.75], [-6.56, -1.74, 35.75], [-6.55, -10.16, 35.76], [-7.76, -1.7, 35.75], [-5.35, -1.78, 35.75], [-6.19, -9.02, 35.76], [-3.08, -0.09, 35.75], [-6.27, -6.67, 34.37], [-10.69, -8.02, 34.32], [-6.67, -5.53, 34.27], [-9.74, -8.31, 33.66], [-7.09, -4.4, 34.13], [-8.74, -8.57, 32.98], [-7.2, -3.79, 32.54], [-8.32, -10.09, 32.45], [-5.76, -9.83, 31.72], [-5.96, -1.21, 32.47], [-6.88, -10.37, 31.73], [-4.66, -9.39, 31.66], [-5.63, -0.01, 32.52], [-6.32, -2.33, 32.44], [-6.48, -4.9, 31.54], [-6.73, -5.88, 30.84], [-12.7, -9.74, 28.63], [-1.42, -3.61, 46.68], [-2.22, -3.1, 45.97], [-3.09, -2.6, 45.2], [-3.81, -1.56, 44.22], [-9.22, -2.3, 43.84], [-2.84, -7.08, 44.19], [-10.17, -4.65, 44.45], [-4.05, -6.97, 43.91], [-13.2, -7.07, 44.4], [-9.28, -3.78, 44.54], [-10.95, -5.53, 44.36], [-10.56, -1.69, 43.07], [-3.6, -1.93, 42.56], [-10.64, -0.67, 42.36], [-2.95, -2.85, 42.11], [-14.66, -10.94, 41.69], [-2.29, -3.76, 41.68], [-3.67, -10.1, 40.33], [-1.76, -4.61, 40.33], [-10.39, -4.55, 40.33], [-2.71, -7.36, 40.34], [-11.6, -4.5, 40.33], [-9.19, -4.59, 40.33], [-2.35, -6.21, 40.34], [-3.08, -8.51, 40.33], [-2.29, -3.79, 38.96], [-14.65, -10.94, 38.98], [-2.72, -3.16, 38.04], [-10.39, -0.34, 38.03], [-3.15, -2.53, 37.1], [-9.97, -0.95, 37.09], [-3.67, -1.69, 35.75], [-9.44, -1.81, 35.75], [-2.72, -7.35, 35.75], [-10.39, -4.55, 35.76], [-3.92, -7.31, 35.75], [-13.03, -7.39, 35.75], [-10.03, -3.41, 35.76], [-10.75, -5.7, 35.75], [-10.08, -1.04, 34.37], [-3.11, -2.41, 34.31], [-14.06, -11.13, 33.95], [-2.73, -2.79, 33.24], [-14.24, -10.01, 33.53], [-2.4, -3.2, 32.14], [-14.49, -9.27, 32.04], [-12.64, -4.01, 31.4], [-9.99, -3.45, 32.13], [-13.47, -6.66, 31.88], [-11.2, -3.43, 32.02], [-8.8, -3.37, 32.25], [-12.77, -5.7, 31.63], [-2.63, -7.62, 32.14], [-13.59, -10.06, 30.87], [-13.16, -9.87, 29.74], [-6.9, -6.79, 30.05]], "relaxed_positions_A": [[-10.57, -9.14, 7.08], [-8.65, -10.79, 7.77], [-8.65, -6.27, 7.82], [-10.56, -1.45, 8.89], [-10.56, -7.39, 9.01], [-8.64, -3.62, 9.75], [-8.64, -9.91, 10.04], [-10.56, -4.97, 10.79], [-10.57, -0.42, 11.13], [-8.64, -2.2, 11.81], [-10.56, -7.75, 12.81], [-8.64, -6.0, 13.46], [-8.64, -10.54, 13.73], [-10.56, -4.24, 14.58], [-10.56, -9.27, 14.83], [-8.64, -1.95, 15.48], [-8.64, -6.98, 15.73], [-10.56, -0.68, 16.57], [-10.56, -5.22, 16.85], [-8.64, -3.47, 17.5], [-10.56, -9.08, 18.53], [-8.64, -10.83, 19.18], [-8.64, -6.29, 19.45], [-10.56, -1.37, 20.3], [-10.56, -7.56, 20.55], [-8.64, -3.66, 21.2], [-8.64, -9.85, 21.45], [-10.56, -4.93, 22.3], [-10.56, -0.39, 22.57], [-8.64, -2.14, 23.22], [-10.57, -7.88, 24.25], [-8.84, -6.07, 24.87], [-8.69, -10.66, 25.2], [-10.62, -4.36, 26.05], [-10.56, -9.35, 26.33], [-8.51, -2.26, 26.85], [-8.68, -7.04, 27.13], [-10.84, -0.7, 28.15], [-10.56, -5.47, 28.21], [-8.75, -3.53, 28.97], [-6.73, -9.14, 7.08], [-4.81, -10.79, 7.77], [-4.81, -6.27, 7.82], [-6.72, -1.45, 8.89], [-6.73, -7.39, 9.01], [-4.8, -3.62, 9.75], [-4.8, -9.91, 10.04], [-6.72, -4.97, 10.79], [-6.73, -0.42, 11.13], [-4.8, -2.2, 11.81], [-6.72, -7.75, 12.81], [-4.8, -6.0, 13.46], [-4.8, -10.54, 13.73], [-6.72, -4.24, 14.58], [-6.72, -9.27, 14.83], [-4.8, -1.95, 15.48], [-4.8, -6.98, 15.73], [-6.72, -0.68, 16.57], [-6.72, -5.22, 16.85], [-4.8, -3.47, 17.5], [-6.72, -9.08, 18.53], [-4.8, -10.83, 19.18], [-4.8, -6.29, 19.45], [-6.72, -1.37, 20.3], [-6.72, -7.56, 20.55], [-4.8, -3.66, 21.2], [-4.8, -9.85, 21.45], [-6.72, -4.93, 22.3], [-6.72, -0.39, 22.57], [-4.8, -2.14, 23.22], [-6.76, -7.9, 24.23], [-4.8, -6.24, 24.79], [-4.92, -10.67, 25.27], [-6.84, -4.06, 26.08], [-6.81, -9.35, 26.27], [-4.78, -1.92, 26.98], [-4.94, -7.02, 27.14], [-6.71, -0.85, 28.03], [-6.76, -5.12, 28.38], [-4.73, -3.63, 28.94], [-14.4, -9.14, 7.08], [-12.48, -10.79, 7.77], [-12.48, -6.27, 7.82], [-2.88, -1.45, 8.89], [-2.89, -7.39, 9.01], [-12.48, -3.62, 9.75], [-12.48, -9.91, 10.04], [-2.88, -4.97, 10.79], [-2.89, -0.42, 11.13], [-0.97, -2.2, 11.81], [-2.88, -7.75, 12.81], [-12.48, -6.0, 13.46], [-12.48, -10.54, 13.73], [-2.88, -4.24, 14.58], [-14.4, -9.27, 14.83], [-0.96, -1.95, 15.48], [-12.48, -6.98, 15.73], [-2.88, -0.68, 16.57], [-2.88, -5.22, 16.85], [-12.48, -3.47, 17.5], [-14.4, -9.08, 18.53], [-12.48, -10.83, 19.18], [-12.48, -6.29, 19.45], [-2.88, -1.37, 20.3], [-2.88, -7.56, 20.55], [-12.48, -3.66, 21.2], [-12.48, -9.85, 21.45], [-2.88, -4.93, 22.3], [-2.88, -0.39, 22.57], [-0.96, -2.14, 23.22], [-3.0, -7.85, 24.24], [-12.71, -6.14, 24.79], [-12.52, -10.55, 25.33], [-2.89, -4.45, 26.0], [-14.14, -9.71, 27.01], [-1.19, -1.48, 26.78], [-12.49, -7.1, 27.06], [-3.01, -0.61, 28.23], [-3.05, -5.51, 28.18], [-12.57, -3.67, 29.03], [-8.55, -9.14, 46.54], [-9.34, -8.64, 45.83], [-10.22, -8.14, 45.06], [-10.94, -7.1, 44.08], [-4.83, -7.83, 43.7], [-6.12, -1.39, 44.04], [-5.78, -10.19, 44.31], [-7.34, -1.29, 43.76], [-4.97, -1.39, 44.26], [-4.88, -9.31, 44.4], [-6.55, -11.07, 44.22], [-6.17, -7.23, 42.92], [-10.73, -7.47, 42.41], [-6.25, -6.21, 42.22], [-10.08, -8.39, 41.96], [-6.43, -5.26, 41.54], [-9.41, -9.3, 41.53], [-6.96, -4.42, 40.19], [-8.89, -10.15, 40.19], [-6.0, -10.09, 40.18], [-6.0, -1.68, 40.19], [-7.2, -10.04, 40.19], [-4.8, -10.13, 40.18], [-5.64, -0.53, 40.2], [-6.36, -2.82, 40.19], [-9.41, -9.33, 38.82], [-6.42, -5.26, 38.83], [-9.84, -8.69, 37.89], [-6.0, -5.87, 37.89], [-10.27, -8.07, 36.96], [-5.58, -6.49, 36.95], [-10.79, -7.23, 35.61], [-5.05, -7.34, 35.61], [-6.0, -1.67, 35.6], [-6.0, -10.09, 35.61], [-7.2, -1.62, 35.61], [-4.8, -1.71, 35.6], [-5.64, -8.94, 35.62], [-2.52, -0.02, 35.61], [-5.64, -6.59, 34.22], [-10.18, -8.0, 34.22], [-6.02, -5.49, 33.9], [-9.53, -8.85, 33.7], [-6.42, -4.4, 33.55], [-8.9, -9.77, 33.2], [-7.19, -4.03, 32.07], [-8.15, -10.48, 31.93], [-5.49, -9.83, 31.65], [-5.76, -1.6, 31.44], [-6.54, -10.45, 31.67], [-4.42, -9.3, 31.6], [-5.07, -0.58, 31.34], [-6.38, -2.61, 31.49], [-7.09, -5.34, 31.02], [-7.53, -6.54, 31.16], [-12.69, -9.68, 28.62], [-0.87, -3.53, 46.54], [-1.66, -3.02, 45.83], [-2.54, -2.53, 45.06], [-3.26, -1.49, 44.08], [-8.67, -2.22, 43.7], [-2.29, -7.0, 44.04], [-9.62, -4.58, 44.31], [-3.5, -6.9, 43.76], [-12.65, -7.0, 44.26], [-8.72, -3.7, 44.4], [-10.39, -5.46, 44.22], [-10.0, -1.62, 42.92], [-3.05, -1.86, 42.41], [-10.09, -0.6, 42.22], [-2.4, -2.78, 41.96], [-14.11, -10.87, 41.54], [-1.74, -3.69, 41.53], [-3.12, -10.03, 40.19], [-1.21, -4.54, 40.19], [-9.84, -4.48, 40.18], [-2.16, -7.29, 40.19], [-11.04, -4.43, 40.19], [-8.64, -4.52, 40.18], [-1.8, -6.14, 40.2], [-2.52, -8.43, 40.19], [-1.74, -3.72, 38.82], [-14.1, -10.87, 38.83], [-2.16, -3.08, 37.89], [-9.84, -0.26, 37.89], [-2.59, -2.46, 36.96], [-9.41, -0.88, 36.95], [-3.12, -1.62, 35.61], [-8.89, -1.73, 35.61], [-2.16, -7.28, 35.6], [-9.84, -4.48, 35.61], [-3.36, -7.23, 35.61], [-12.48, -7.32, 35.6], [-9.48, -3.33, 35.62], [-10.2, -5.63, 35.61], [-9.53, -0.95, 34.25], [-2.57, -2.34, 34.19], [-13.74, -11.08, 33.9], [-2.4, -2.72, 33.06], [-14.16, -9.99, 33.56], [-2.26, -3.09, 31.91], [-14.29, -9.17, 32.08], [-12.54, -3.96, 31.11], [-9.91, -3.53, 32.07], [-13.37, -6.57, 31.86], [-11.08, -3.45, 31.78], [-8.77, -3.55, 32.45], [-12.75, -5.62, 31.46], [-2.45, -7.53, 32.29], [-13.27, -9.91, 30.97], [-13.01, -9.77, 29.77], [-7.91, -7.66, 31.18]], "largest_force_eV_per_A": 0.174}, "notes_on_the_results": {"warnings": ["Alone, the slab of SiC₂N₄ has states deep in its gap, as a face that isn't fully reconstructed does. Its bare levels, the dipole and the work may therefore be far from a real surface's, and so may the line-up where the crystals hardly bond.", "The joined cell has rearranged, moving an atom of N in SiC₂N₄ by 4.3 Å, and another search could end elsewhere.", "Alone, the slab of SiC₂N₄ has rearranged, moving an atom of N by 3.7 Å. Its bare levels are that slab's, and the work is measured against it.", "In the joined cell, through much of the slab of SiC₂N₄, some distances between neighbours have changed by about 0.8 Å beyond any strain, so it may no longer have the structure that is named."]}, "run_times": ["structure search with the learned potential PET-MAD and D3 (232 atoms): 1,105 s on 16 vCPUs (AMD EPYC).", "r²SCAN+rVV10 potentials and edges of a bulk crystal in our DFT code, 2 runs (14 to 20 atoms): 5 to 6 s each on 16 vCPUs (AMD EPYC).", "HSE06 band edges of a bulk crystal in our DFT code, 2 runs (14 to 20 atoms): 7 to 18 s each on 16 vCPUs (AMD EPYC).", "r²SCAN+rVV10 relaxation of a slab in our DFT code, 3 runs (120 to 232 atoms): 220 to 2,376 s each on 16 vCPUs (AMD EPYC, Intel Xeon).", "r²SCAN+rVV10 single point of a slab in our DFT code, 2 runs (120 to 232 atoms): 110 to 248 s each on 16 vCPUs (AMD EPYC, Intel Xeon).", "r²SCAN+rVV10 relaxation of a slab in our DFT code (112 atoms): 744 s on 16 vCPUs (Intel Xeon).", "r²SCAN+rVV10 relaxation of a slab in our DFT code (112 atoms): 366 s on 16 vCPUs (AMD EPYC).", "r²SCAN+rVV10 single point of a slab in our DFT code (112 atoms): 79 s on 16 vCPUs (AMD EPYC)."]}